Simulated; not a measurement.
{"reaction": "MoOF4 + cyclo[OSiH2OSiH2OSiH2OSiH2] → MoO(OSiH2OSiH2OSiH2OSiH2F)F3", "site": "cyclo[OSiH2OSiH2OSiH2OSiH2] stands for a siloxane ring of four Si. The surface is silica.", "what": "Exchange, which opens the ring. It breaks Mo–F and Si–O, and makes Mo–O and Si–F.", "about": "In area-selective deposition, unwanted growth often starts at a few sites or flaws of the surface that should stay bare. This is one first reaction at such a site, of a precursor, a fragment of one, an inhibitor, a co-reactant or a by-product. The second reactant is a small molecule that stands for one site of a surface, and its other groups only cap the bonds that would go on into the solid. It's free in the gas, so it lacks the solid's stiffness, crowding and neighbouring sites, and a cap that bends round and binds can set a value or a trend. Each molecule is taken as a monomer, though some dimerise, as many of Al's do. The entropies and rates are those of two free molecules, so they don't give a chance of sticking to a surface. The reaction was listed by rule, so the same pair may react faster in another way, and its molecules may never have been made. A complex may be held by a cap, and needn't be the lowest. Formulas show which atoms were joined at the start, and no multiple bonds.", "method": {"program": "PySCF 2.15.1, in Gaussian basis sets with density fitting. Elements beyond Kr have scalar-relativistic core potentials, and lighter ones no relativity.", "search": "The learned potential OrbMol-v2 searched each molecule's shapes, conformers and spins. It sought the path from random guesses with the bonds half made, and by drawing the free molecules together, and followed each saddle down on both sides. Isomers of one complex are taken to interconvert freely.", "structures": "The lowest few forms of each molecule and the lowest path's saddles were relaxed in ωB97X-D3(BJ), in def2-TZVP with def2-SVP on C and H. So were that path's intermediates, and the reactants' complex and the deepest one where the potential binds them by over 34 kJ/mol, in one whole spin. That functional also gave the harmonic vibrations (by finite differences), the dipoles, the Mayer bond orders and the Hirshfeld charges, whose free atoms are spherical, spin-restricted Hartree–Fock ones. A structure that is marked as repeated is ωB97X-V's instead, as are its vibrations.", "energies": "Single points on those structures in def2-TZVPD, with no counterpoise correction. ωB97M-V is the main method, and each molecule has the spin that is lowest in it. Open shells are unrestricted, and so is a singlet saddle, pair's complex or molecule with a partly filled d shell, where ωB97X-D3(BJ) finds that lower. Those states were tested for stability only in that functional, from which the others start. The d⁰ molecules of Cr, Ru and Os were tested too, unless a doubt says otherwise, but are taken as open shells only where all four functionals prefer that by 8 kJ/mol or more, since exact exchange favours it. Other singlet molecules are restricted and untested. r²SCAN has no exact exchange, and usually puts barriers too low. Spin–orbit coupling is left out, but for the levels of free O, OH and halogen atoms, which are from separate first-order PBE0 runs in our DFT code.", "thermal_terms": "Ideal gases at 1 bar, of rigid rotors with unscaled harmonic vibrations, each in one conformer. The entropy of modes under about 100 cm⁻¹ is damped by Grimme's formula. All the methods share these terms.", "rates": "Transition-state theory from the free reactants over each saddle, with Eckart's tunnelling. That is in series with their meeting, as hard spheres 5 Å across, and with the products' parting, by detailed balance with such a meeting (or for a single product, with its falling apart at kT/h). They're forward rates, in the limit of high pressure, with any complex in a steady state. An error of 10 kJ/mol changes one eightfold at 300 °C. The shared entropies' error can be tenfold too, and isn't in the spread."}, "known_errors": ["Against measurements on small molecules, ωB97M-V missed three of our five marks. Its reaction enthalpies are off by 7 kJ/mol on average (8%) in 27 cases with no transition metal, which passed, and by 20 (24%) in 14 with one, which missed. Its 16 rates of abstraction are off threefold on average, which passed. Its 12 other rates are off twentyfold, and their changes between like cases by 106%, which missed. The worst are its only two of transition metals: Ti(NMe2)4 with NH3 is ten million times too slow, for no known reason, and Fe(CO)4 with H2, which changes spin, 20,000 times too fast. Its 20 activation energies are off by 7 kJ/mol (42%), which missed. In that order CCSD(T), which lacks that Ti case, is off by 6%, 16%, elevenfold, eightfold and 21%. Four more cases have no calculated rate. Nearly all the rates are of silanes and germanes, and none is of Mo, W, Ru, Rh or Ir, nor of an exchange between centres, a silylation, an addition to an oxo or a transfer of O.", "In 47 random cases with a rate, most of them small, a separate search from other random starts gave one over ten times higher in 1 (2%), by 300,000 times, and over ten times lower in 2.", "DFT refines only the potential's lowest saddle for a stage, unless that fails. ", "No site's model was checked against a measurement on a surface. So a small difference between two sites may be chance."], "molecules": {"MoOF4": {"spin": "singlet", "reacting_bonds": ["Mo–F 1.84 Å, order 0.90"], "charges_e": ["Mo +1.13"], "dipole_D": 0.24, "symmetry_number": 4}, "cyclo[OSiH2OSiH2OSiH2OSiH2]": {"spin": "singlet", "reacting_bonds": ["Si–O 1.63 Å, order 1.12"], "charges_e": ["Si +0.50"], "dipole_D": 0.0, "symmetry_number": 4}, "MoO(OSiH2OSiH2OSiH2OSiH2F)F3": {"spin": "singlet", "reacting_bonds": ["Mo–O 1.84 Å, order 1.01", "Si–F 1.60 Å, order 1.09"], "charges_e": ["Mo +1.06", "Si +0.47"], "dipole_D": 1.97, "symmetry_number": 1}}, "the_parted_bond_in_the_product": "Mo–F 4.87 Å, order 0.00", "reaction_enthalpy_at_298_K_kJ_mol": {"ωB97M-V": -72.9, "PW6B95-D3(BJ)": -81.3, "PBE0-D3(BJ)": -66.1, "r²SCAN-D4": -65.8, "range": "15.5 kJ/mol, 22% of their mean size", "signs": "agree"}, "of_which_zero_point_kJ_mol": 6.1, "reaction_entropy_at_298_K_J_mol_K": -181.4, "ωB97M-V_reaction_free_energy_at_1_bar_kJ_mol": {"100 °C": -5.2, "200 °C": 12.6, "300 °C": 30.0, "400 °C": 47.2}, "paths": [{"whole_spin": "singlet", "tries": 128, "path": "The lowest found. A lower one may exist.", "stages": [{"repeated": "So it was repeated in ωB97X-V, which gave any structure and vibrations here. ", "saddle_between": "the reactants' complex and the product, by descents on the potential, whose saddle is like this one", "imaginary_mode_cm-1": "165i", "enthalpy_over_the_free_reactants_at_298_K_kJ_mol": {"ωB97M-V": 14.1, "PW6B95-D3(BJ)": 12.7, "PBE0-D3(BJ)": 21.0, "r²SCAN-D4": 20.2, "range": "8.3 kJ/mol, 49% of their mean size", "signs": "agree"}, "of_which_zero_point_kJ_mol": 3.4, "entropy_at_298_K_J_mol_K": -184.3, "parting": ["Mo–F 2.18 Å, order 0.29", "Si–O 1.93 Å, order 0.52"], "forming": ["Mo–O 2.01 Å, order 0.55", "Si–F 1.79 Å, order 0.64"], "charge_on_the_first_reactants_atoms_e": 0.02, "structure_Å": "Mo 0.00 0.00 0.00; F 0.88 1.57 0.30; F 1.73 -0.79 -1.08; F 0.93 -0.77 1.40; F -0.44 0.56 -1.69; O -1.46 0.18 0.72; O 0.85 -4.02 -1.03; Si 1.37 -2.50 -1.48; H 2.82 -2.74 -1.23; H 0.99 -2.32 -2.89; O -0.27 -1.88 -0.67; Si -1.65 -2.87 -0.55; H -1.73 -3.68 -1.78; H -2.77 -1.91 -0.45; O -1.60 -3.74 0.80; Si -0.90 -4.81 1.83; H -0.47 -4.07 3.04; H -1.89 -5.86 2.15; O 0.40 -5.50 1.13; Si 1.34 -5.35 -0.21; H 1.13 -6.54 -1.06; H 2.75 -5.21 0.21"}], "lowest_complexes_found": [{"what": "the reactants' complex", "enthalpy_over_the_free_reactants_at_298_K_kJ_mol": {"ωB97M-V": -57.3, "PW6B95-D3(BJ)": -60.3, "PBE0-D3(BJ)": -48.2, "r²SCAN-D4": -51.2, "range": "12.1 kJ/mol, 22% of their mean size", "signs": "agree"}, "entropy_at_298_K_J_mol_K": -188.1, "parting": ["Mo–F 1.86 Å, order 0.86", "Si–O 1.68 Å, order 0.92"], "forming": ["Mo–O 2.43 Å, order 0.21", "Si–F 2.97 Å, order 0.00"], "charge_on_the_first_reactants_atoms_e": 0.0}]}], "rates": {"°C": [100, 200, 300, 400], "log10_rate_constant_cm3_per_molecule_and_s": {"ωB97M-V": [-18.0, -17.4, -17.0, -16.6], "PW6B95-D3(BJ)": [-17.8, -17.2, -16.8, -16.5], "PBE0-D3(BJ)": [-19.0, -18.2, -17.6, -17.2], "r²SCAN-D4": [-18.9, -18.1, -17.5, -17.1], "range": [1.2, 1.0, 0.8, 0.7]}, "ωB97M-V_log10_chance_per_collision": [-8.4, -7.8, -7.4, -7.1], "ωB97M-V_limited_at_300_°C_by": "a saddle", "ωB97M-V_tunnelling_factor_at_the_highest_saddle": [1.0, 1.0, 1.0, 1.0]}, "doubts": ["Some of these results are doubtful; see the notes after them."], "notes_on_the_results": {"doubts": ["In the product the new group has bent back and binds the metal again (Mo–O 2.48 Å, order 0.19), which lowers its enthalpy and entropy. A surface may not allow that, unless it's by a neighbouring group of the site itself."]}, "run_times": ["search over shapes, conformers and spins, with the learned potential OrbMol-v2, 3 runs (6 to 22 atoms): 22 to 167 s each on 4 vCPUs (AMD EPYC, Intel Xeon).", "ωB97X-D3(BJ) relaxations and vibrations, and single points in four functionals, in PySCF (6 atoms): 175 s on 8 vCPUs (AMD EPYC).", "ωB97X-D3(BJ) relaxations and vibrations, and single points in four functionals, in PySCF (16 atoms): 630 s on 16 vCPUs (AMD EPYC).", "ωB97X-D3(BJ) relaxations and vibrations, and single points in four functionals, in PySCF (22 atoms): 5,241 s on 32 vCPUs (AMD EPYC).", "search for a reaction's path, with the learned potential OrbMol-v2, 2 runs (22 atoms): 615 to 775 s each on 16 vCPUs (AMD EPYC).", "ωB97X-D3(BJ) saddle search and vibrations, and single points in four functionals, in PySCF (22 atoms): 3,202 s on 32 vCPUs (AMD EPYC).", "ωB97X-V saddle search and vibrations, and single points in four functionals, in PySCF (22 atoms): 6,277 s on 32 vCPUs (AMD EPYC).", "ωB97X-D3(BJ) relaxation of a complex, its vibrations, and single points in four functionals, in PySCF (22 atoms): 3,972 s on 32 vCPUs (AMD EPYC)."]}